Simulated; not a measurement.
{"reaction": "ZrH2F2 + AlH3 → ZrH3F + AlH2F", "what": "Exchange of ligands in the gas: F on Zr changes places with H on the Al of AlH3.", "about": "One reaction of two uncharged molecules in the gas. The first is a precursor for atomic layer or chemical vapour deposition, a fragment of one or the product of its earlier exchanges, and the other a co-reactant, etchant, by-product or radical that it may meet. Such reactions run where doses overlap, and are only analogues of those on a surface. The reaction was listed by rule, so the same pair may react faster in another way, and its molecules may never have been made. Each is taken as a monomer, though some, such as BH3 and many of Al's, dimerise. Formulas show which atoms are joined, and no multiple bonds.", "method": {"program": "PySCF 2.15.1, in Gaussian basis sets with density fitting. Elements beyond Kr have scalar-relativistic core potentials, and lighter ones no relativity.", "search": "The learned potential OrbMol-v2 searched each molecule's shapes, conformers and spins. It sought the path from random guesses with the bonds half made, and by drawing the free molecules together, and followed each saddle down on both sides. Isomers of one complex are taken to interconvert freely.", "structures": "The lowest few forms of each molecule and the lowest path's saddles were relaxed in ωB97X-D3(BJ), in def2-TZVP with def2-SVP on C and H. So were that path's intermediates, and the reactants' complex and the deepest one where the potential binds them by over 34 kJ/mol, in one whole spin. That functional also gave the harmonic vibrations (by finite differences), the dipoles, the Mayer bond orders and the Hirshfeld charges, whose free atoms are spherical, spin-restricted Hartree–Fock ones.", "energies": "Single points on those structures in def2-TZVPD, with no counterpoise correction. ωB97M-V is the main method, and each molecule has the spin that is lowest in it. Open shells are unrestricted, and so is a singlet saddle, pair's complex or molecule with a partly filled d shell, where ωB97X-D3(BJ) finds that lower. Those states were tested for stability only in that functional, from which the others start. The d⁰ molecules of Cr, Ru and Os were tested too, unless a doubt says otherwise, but are taken as open shells only where all four functionals prefer that by 8 kJ/mol or more, since exact exchange favours it. Other singlet molecules are restricted and untested. r²SCAN has no exact exchange, and usually puts barriers too low. Spin–orbit coupling is left out, but for the levels of free O, OH and halogen atoms, which are from separate first-order PBE0 runs in our DFT code.", "CCSD(T)": "On restricted Hartree–Fock orbitals with a frozen core, in def2-TZVPP, plus MP2's change on going to def2-QZVPP. It isn't extrapolated to a complete basis. Transition metals' outer s and p shells, and the d shells of Ga to Br and In to I, are correlated in these valence bases with no counterpoise correction, which overbinds their saddles and complexes (by up to 26 kJ/mol, or 39%, in a few tests in MP2).", "thermal_terms": "Ideal gases at 1 bar, of rigid rotors with unscaled harmonic vibrations, each in one conformer. The entropy of modes under about 100 cm⁻¹ is damped by Grimme's formula. All the methods share these terms.", "rates": "Transition-state theory from the free reactants over each saddle, with Eckart's tunnelling. That is in series with their meeting, as hard spheres 5 Å across, and with the products' parting, by detailed balance with such a meeting (or for a single product, with its falling apart at kT/h). They're forward rates, in the limit of high pressure, with any complex in a steady state. An error of 10 kJ/mol changes one eightfold at 300 °C. The shared entropies' error can be tenfold too, and isn't in the spread."}, "known_errors": ["Against measurements on small molecules, ωB97M-V missed three of our five marks. Its reaction enthalpies are off by 7 kJ/mol on average (8%) in 27 cases with no transition metal, which passed, and by 20 (24%) in 14 with one, which missed. Its 16 rates of abstraction are off threefold on average, which passed. Its 12 other rates are off twentyfold, and their changes between like cases by 106%, which missed. The worst are its only two of transition metals: Ti(NMe2)4 with NH3 is ten million times too slow, for no known reason, and Fe(CO)4 with H2, which changes spin, 20,000 times too fast. Its 20 activation energies are off by 7 kJ/mol (42%), which missed. In that order CCSD(T), which lacks that Ti case, is off by 6%, 16%, elevenfold, eightfold and 21%. Four more cases have no calculated rate. Nearly all the rates are of silanes and germanes, and none is of Mo, W, Ru, Rh or Ir, nor of an exchange between centres, a silylation, an addition to an oxo or a transfer of O.", "In 47 random cases with a rate, most of them small, a separate search from other random starts gave one over ten times higher in 1 (2%), by 300,000 times, and over ten times lower in 2.", "DFT refines only the potential's lowest saddle for a stage, unless that fails. "], "molecules": {"ZrH2F2": {"spin": "singlet", "reacting_bonds": ["Zr–F 1.89 Å, order 0.96"], "charges_e": ["Zr +0.87"], "dipole_D": 0.33, "symmetry_number": 2}, "AlH3": {"spin": "singlet", "reacting_bonds": ["Al–H 1.59 Å, order 0.95"], "charges_e": ["Al +0.49"], "dipole_D": 0.0, "symmetry_number": 6}, "ZrH3F": {"spin": "singlet", "reacting_bonds": ["Zr–H 1.85 Å, order 0.96"], "charges_e": ["Zr +0.79"], "dipole_D": 0.6, "symmetry_number": 3}, "AlH2F": {"spin": "singlet", "reacting_bonds": ["Al–F 1.66 Å, order 1.08"], "charges_e": ["Al +0.61"], "dipole_D": 1.37, "symmetry_number": 2}}, "reaction_enthalpy_at_298_K_kJ_mol": {"ωB97M-V": 52.9, "PW6B95-D3(BJ)": 53.7, "PBE0-D3(BJ)": 56.3, "r²SCAN-D4": 57.9, "CCSD(T)": 53.1, "range": "5.0 kJ/mol, 9% of their mean size", "signs": "agree"}, "of_which_zero_point_kJ_mol": 0.5, "reaction_entropy_at_298_K_J_mol_K": 7.4, "ωB97M-V_reaction_free_energy_at_1_bar_kJ_mol": {"100 °C": 50.1, "200 °C": 49.4, "300 °C": 48.6, "400 °C": 47.8}, "paths": [{"whole_spin": "singlet", "tries": 64, "path": "The lowest found. A lower one may exist.", "stages": [{"no_barrier": "On the potential the free reactants can fall together into the products' complex with no barrier. ωB97X-D3(BJ) single points at 20 places on that approach, from +0 to -129 kJ/mol over those molecules in their lowest spins, show none over 4 kJ/mol, though one between two of them wouldn't show, and that functional and basis tend to bind more than ωB97M-V does."}], "lowest_complexes_found": [{"what": "the reactants' complex", "enthalpy_over_the_free_reactants_at_298_K_kJ_mol": {"ωB97M-V": -156.3, "PW6B95-D3(BJ)": -169.9, "PBE0-D3(BJ)": -168.7, "r²SCAN-D4": -170.5, "range": "14.2 kJ/mol, 9% of their mean size", "signs": "agree"}, "entropy_at_298_K_J_mol_K": -144.7, "parting": ["Zr–F 1.90 Å, order 0.95", "Al–H 1.70 Å, order 0.56"], "forming": ["Zr–H 2.05 Å, order 0.39", "Al–F 3.93 Å, order 0.00"], "other_bonds_between_the_two": ["Zr–Al 2.66 Å, order 0.52", "Zr–H 2.18 Å, order 0.27", "H–Al 1.65 Å, order 0.68"], "charge_on_the_first_reactants_atoms_e": -0.1}]}], "rates": {"no_saddle": "The methods enter only by the reaction's free energy, so their agreement says nothing of the rate's error.", "°C": [100, 200, 300, 400], "log10_rate_constant_cm3_per_molecule_and_s": {"ωB97M-V": [-16.4, -14.8, -13.8, -13.0], "PW6B95-D3(BJ)": [-16.5, -14.9, -13.8, -13.1], "PBE0-D3(BJ)": [-16.9, -15.2, -14.1, -13.3], "r²SCAN-D4": [-17.1, -15.4, -14.2, -13.4], "CCSD(T)": [-16.5, -14.8, -13.8, -13.0], "range": [0.7, 0.6, 0.4, 0.4]}, "ωB97M-V_log10_chance_per_collision": [-7.1, -5.5, -4.5, -3.8], "ωB97M-V_limited_at_300_°C_by": "the products' parting, so this is only a ceiling, and the need to line up can make the real rate far lower"}, "doubts": ["Some of these results are doubtful; see the notes after them."], "notes_on_the_results": {"doubts": ["At 100 °C and 1 bar a complex's free energy in ωB97M-V is 102 kJ/mol under both the free reactants' and the products'. So once collisions have cooled it the pair can be held there, and the products may come far more slowly than this rate, which counts only free reactants."]}, "run_times": ["search over shapes, conformers and spins, with the learned potential OrbMol-v2, 4 runs (4 to 5 atoms): 10 to 17 s each on 4 vCPUs (AMD EPYC, Intel Xeon).", "ωB97X-D3(BJ) relaxations and vibrations, and single points in four functionals, in PySCF, 4 runs (4 to 5 atoms): 15 to 67 s each on 4 vCPUs (AMD EPYC).", "search for a reaction's path, with the learned potential OrbMol-v2 (9 atoms): 140 s on 16 vCPUs (AMD EPYC).", "ωB97X-D3(BJ) single points along a path, in PySCF (9 atoms): 123 s on 8 vCPUs (Intel Xeon).", "ωB97X-D3(BJ) relaxation of a complex, its vibrations, and single points in four functionals, in PySCF (9 atoms): 230 s on 8 vCPUs (Intel Xeon).", "CCSD(T) in a triple-zeta basis, and MP2 in that and a quadruple-zeta one, in PySCF, 4 runs (4 to 5 atoms): 7 to 118 s each on 4 vCPUs (AMD EPYC)."]}